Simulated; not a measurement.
{"series": "Mn clusters on bare ZrN(100)", "what_changes": "the number of atoms", "about": "These values are gathered from the members' own records, and the series may have further members that aren't given here. A pair of members is compared in the methods that have both. The methods disagree on it if two put it in opposite orders, each by more than any stated margin, and it's otherwise too close to tell if one is within that margin. Signs are counted likewise. A percentage is null where the mean size is within the margin. Agreement between methods doesn't show that they're right.", "quantities": [{"quantity": "binding of the last atom, against a lone adatom, in eV", "methods_and_checks": ["Slab DFT in our DFT code, on the lowest flat and heaped clusters that a search with learned potentials and DFT found. Each semilocal method relaxed those, and any hybrid's or VASP's values are single points. A positive binding is a gain. One that breaks or much stretches a bond of the slab counts as reacted, and is used only where no other was found, or where most clusters react. A cluster is heaped if an atom sits on top of others, or stands over 1.2 Å above one and clearly further from the slab, so an upright one counts. Any other is called flat, and can be tilted, puckered or even three-dimensional. Either may be a saddle. This method missed our own marks against measurements. In r²SCAN+rVV10, dimers' binding on metals had a median error of 47% (0.09 eV; always guessing the measured median gives 34%), too strong in 6 of 14, with the right sign in 10 of 11 changes over 0.1 eV. Lone atoms' binding, nearly all on metals, had a median error of 26% (0.53 eV; always guessing the measured median gives 15%), too strong in 21 of 26, with the right sign in 48 of 62 changes over 0.1 eV. Whether the flat cluster of six is the lower gave the observed wetting in 50 of 59 pairs, and wrongly said 'wets' in 9 and 'does not wet' in 0, while guessing that metals alone are wetted gets 50. No nitride, silica or passivated face was among these. The search can miss a form's lowest cluster, and the slab, its mesh or a sheet's cell can be too small. A search of twice the effort from another seed, on 25 random pairs whose surface mostly stays intact, ended over 0.1 eV lower for 8 of 129 structures and as much higher for 1 (by at most 1.2 eV, or 11% of that one's binding against free atoms). It found 6 forms that the first hadn't, and missed 3. With a denser mesh (and a metal one layer thicker) or a wider sheet, the binding per atom of 12 clusters of four against free atoms moved by at most 0.09 eV (2%). Heaped less flat moved by at most 0.11 eV (10% of its mean size), but for one case whose new search missed the lowest heap, by 2.0 eV."], "members": [{"member": "2 atoms", "r²SCAN+rVV10": 0.55, "RPBE": 0.66, "PBEsol": 1.01}, {"member": "3 atoms", "note": "Its own record lists doubts.", "r²SCAN+rVV10": 0.54, "RPBE": 0.73, "PBEsol": 0.77}, {"member": "4 atoms", "note": "Its own record lists doubts.", "r²SCAN+rVV10": 1.24, "RPBE": 1.07, "PBEsol": 1.49}, {"member": "5 atoms", "note": "Its own record lists doubts.", "r²SCAN+rVV10": 1.0, "RPBE": 1.59, "PBEsol": 1.73}, {"member": "6 atoms", "note": "Its own record lists doubts.", "r²SCAN+rVV10": 0.51, "RPBE": 1.03, "PBEsol": 1.21}], "agreement": {"margin": 0.05, "all methods": {"on_each_member's_sign": {"agree": 5, "disagree": 0}, "on_each_pair's_order": {"agree": 5, "disagree": 2, "too_close_to_tell": 3}}, "RPBE against r²SCAN+rVV10": {"on_each_member's_sign": {"agree": 5, "disagree": 0}, "on_each_pair's_order": {"agree": 5, "disagree": 1, "too_close_to_tell": 4}, "mean_difference": 0.248, "mean_absolute_difference_as_percent_of_the_mean_size": 41.1, "mean_absolute_difference_in_changes_between_members_as_percent_of_their_mean_size": 100.5}, "PBEsol against r²SCAN+rVV10": {"on_each_member's_sign": {"agree": 5, "disagree": 0}, "on_each_pair's_order": {"agree": 6, "disagree": 1, "too_close_to_tell": 3}, "mean_difference": 0.474, "mean_absolute_difference_as_percent_of_the_mean_size": 61.7, "mean_absolute_difference_in_changes_between_members_as_percent_of_their_mean_size": 75.5}}}, {"quantity": "heaped less flat, for the whole cluster (positive if flat is lower), in eV", "methods_and_checks": ["Slab DFT in our DFT code, on the lowest flat and heaped clusters that a search with learned potentials and DFT found. Each semilocal method relaxed those, and any hybrid's or VASP's values are single points. A positive binding is a gain. One that breaks or much stretches a bond of the slab counts as reacted, and is used only where no other was found, or where most clusters react. A cluster is heaped if an atom sits on top of others, or stands over 1.2 Å above one and clearly further from the slab, so an upright one counts. Any other is called flat, and can be tilted, puckered or even three-dimensional. Either may be a saddle. This method missed our own marks against measurements. In r²SCAN+rVV10, dimers' binding on metals had a median error of 47% (0.09 eV; always guessing the measured median gives 34%), too strong in 6 of 14, with the right sign in 10 of 11 changes over 0.1 eV. Lone atoms' binding, nearly all on metals, had a median error of 26% (0.53 eV; always guessing the measured median gives 15%), too strong in 21 of 26, with the right sign in 48 of 62 changes over 0.1 eV. Whether the flat cluster of six is the lower gave the observed wetting in 50 of 59 pairs, and wrongly said 'wets' in 9 and 'does not wet' in 0, while guessing that metals alone are wetted gets 50. No nitride, silica or passivated face was among these. The search can miss a form's lowest cluster, and the slab, its mesh or a sheet's cell can be too small. A search of twice the effort from another seed, on 25 random pairs whose surface mostly stays intact, ended over 0.1 eV lower for 8 of 129 structures and as much higher for 1 (by at most 1.2 eV, or 11% of that one's binding against free atoms). It found 6 forms that the first hadn't, and missed 3. With a denser mesh (and a metal one layer thicker) or a wider sheet, the binding per atom of 12 clusters of four against free atoms moved by at most 0.09 eV (2%). Heaped less flat moved by at most 0.11 eV (10% of its mean size), but for one case whose new search missed the lowest heap, by 2.0 eV."], "members": [{"member": "3 atoms", "note": "Its own record lists doubts.", "r²SCAN+rVV10": 0.38, "RPBE": -0.13, "PBEsol": 0.21}, {"member": "4 atoms", "note": "Its own record lists doubts.", "r²SCAN+rVV10": 0.54, "RPBE": 0.02, "PBEsol": 0.17}, {"member": "5 atoms", "note": "Its own record lists doubts.", "r²SCAN+rVV10": -0.63, "RPBE": -1.09, "PBEsol": -1.21}, {"member": "6 atoms", "note": "Its own record lists doubts.", "r²SCAN+rVV10": -0.08, "RPBE": -1.11, "PBEsol": -1.21}], "agreement": {"margin": 0.05, "all methods": {"on_each_member's_sign": {"agree": 2, "disagree": 1, "too_close_to_tell": 1}, "on_each_pair's_order": {"agree": 4, "disagree": 0, "too_close_to_tell": 2}}, "RPBE against r²SCAN+rVV10": {"on_each_member's_sign": {"agree": 2, "disagree": 1, "too_close_to_tell": 1}, "on_each_pair's_order": {"agree": 5, "disagree": 0, "too_close_to_tell": 1}, "mean_difference": -0.63, "mean_absolute_difference_as_percent_of_the_mean_size": 154.6, "mean_absolute_difference_in_changes_between_members_as_percent_of_their_mean_size": 43.3}, "PBEsol against r²SCAN+rVV10": {"on_each_member's_sign": {"agree": 4, "disagree": 0}, "on_each_pair's_order": {"agree": 4, "disagree": 0, "too_close_to_tell": 2}, "mean_difference": -0.562, "mean_absolute_difference_as_percent_of_the_mean_size": 138.0, "mean_absolute_difference_in_changes_between_members_as_percent_of_their_mean_size": 77.8}}}]}